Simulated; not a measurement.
{"formula": "Ba4CePd3O12", "space_group": "C2/m", "property": "effective masses", "method": {"name": "r²SCAN without spin–orbit coupling or phonons, as the bare bands' conductivity masses, averaged over each edge's carriers at 300 K", "program": "The DFT code and BoltzTraP2 26.3.1"}, "notes": ["A carrier's mass is the harmonic mean over directions.", "The distance to the next band is the least at one k-point, among the states within 0.1 eV of the edge.", "Coordinates of k are in the reciprocal axes of the conventional cell.", "The remaining notes are on the crystal's structure and ground state.", "In our tests on compounds of Rh, Ir, Pd, Pt or Au with oxygen or a halogen, the gap in r²SCAN was typically 30 to 50% narrower than HSE06's, which may itself be too wide."], "caution": "Some of these results are doubtful; see the notes after them.", "values": {"electron_mass_mₑ": 10, "electron_masses_by_direction_mₑ": {"along b": 6.8, "at 10° from [10−1]": 10, "at 6° from [101]": 19}, "electron_density_of_states_mass_mₑ": 14, "effective_density_of_conduction_states_at_300_K_per_cm3": 1.3e+21, "conduction_bottom_at": "near k = (0.83, 0.33, −0.22)", "distance_to_the_next_conduction_band_eV": 0.0, "hole_mass_mₑ": 3.8, "hole_masses_by_direction_mₑ": {"normal to the ab plane": 2.7, "along a": 4.4, "along b": 5.2}, "hole_density_of_states_mass_mₑ": 7.8, "effective_density_of_valence_states_at_300_K_per_cm3": 5.4e+20, "valence_top_at": "zone-boundary point k = (0.5, 0.5, −0.5)", "distance_to_the_next_valence_band_eV": 0.08}, "structure": {"cell": {"a": 10.16, "b": 5.864, "c": 10.807, "beta": 112.06}, "sites": [["Ba", "4i", 0.1311, 0, 0.3847], ["Ba", "4i", 0.2737, 0, 0.8527], ["Ce", "2a", 0, 0, 0], ["Pd", "2d", 0, 0.5, 0.5], ["Pd", "4i", 0.428, 0, 0.237], ["O", "4i", 0.2325, 0, 0.0999], ["O", "4i", 0.3786, 0, 0.6103], ["O", "8j", 0.0137, 0.2577, 0.8588], ["O", "8j", 0.1154, 0.2745, 0.6399]], "relaxed_in": "r²SCAN", "starting_structure": "a guess, made by putting other elements into another crystal's structure, and relaxing or resizing it with learned potentials"}, "ground_state": {"method": "r²SCAN", "program": "dft", "energy_above_hull_meV_per_atom": 0, "magnetic_order": "none"}, "notes_on_the_results": {"notes": ["The gap of these bands, 2.02 eV, is well under HSE06's with spin–orbit coupling, 3.39, so their edges may be other states than the real ones, or have other shapes.", "The conduction band may be cerium's 4f, which r²SCAN misplaces."], "on_the_method": {"known_error": "We have no test on bands as narrow as its electrons' and holes', whose masses depend strongly on the functional, and whose real carriers often hop as small polarons."}}, "run_times": {"this_property": ["r²SCAN single point with band energies, 5 runs (20 atoms, 32 k-points): from 12 s (bands at 57 k-points) to 31 s (bands at 320 k-points) on 16 vCPUs (AMD EPYC), summing to 1.7 min.", "r²SCAN single point with band energies (20 atoms, 32 k-points, bands at 1 k-point): 20 s on 4 vCPUs (Intel Xeon).", "BoltzTraP2, band interpolation and Boltzmann transport (20 atoms, 13 bands, 516 irreducible k-points): 8 s on 4 vCPUs (Intel Xeon).", "Together these used 29 vCPU-minutes."]}}